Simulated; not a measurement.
{"property": "how strain changes a point defect's energies", "host": "β-Ga2O3", "formula": "Ga2O3", "defect": "Be on a site of Ga paired with Fe on a site of Ga", "symbol": "Be_Ga–Fe_Ga", "method": "Plane-wave PAW DFT, in a supercell of 170 sites with one k-point away from Γ, Gaussian smearing of 0.01 eV and no symmetry, at 0 K and without vibrations, dispersion or spin–orbit coupling. Each charge starts from its own lowest site, structure and spin, which a search of many sites, rebonded shapes and random moves had found in r²SCAN and HSE06, without strain and with an older build. HSE06 relaxed the atoms to 0.005 eV/Å without strain, and to 0.01 at each strain of the series. DD-r²SCAN and r²SCAN each moved the atoms again, without strain. Each method has its own lattice and elastic constants, and its cutoff's middle is 510 eV in HSE06, 570 eV in DD-r²SCAN and 570 eV in r²SCAN. DD-r²SCAN is a dielectric-dependent global hybrid on r²SCAN, whose 26.5% of exact exchange is the inverse of r²SCAN's optical permittivity. G₀W₀ gives only the slope of the host's gap, on r²SCAN's orbitals and lattice and among 4×2×2 k-points, and warned that its gap or screening isn't converged. Each relaxed cell was searched for lower electronic states, with an open shell's net spin held. A strained one starts from the unstrained structure and magnetic order, so another form may come lower under strain. Dipoles come from the stress less the perfect supercell's, averaged over the defect's own symmetry. Charged formation energies have Kumagai and Oba's correction, with r²SCAN's static permittivity and its slope in the strain. Their dipoles take the band edge's own slope, in place of the program's estimated offset.", "known_error": "Against measurements, and as a share of their mean size, HSE06 missed the volumes of 12 dopants in Si, Ge, GaAs and diamond by 20% on average, the pressure shifts of 16 levels in Si, Ge, GaAs and InP by 19%, and the traceless dipoles of 6 defects in Si and diamond by 26%, with every clear sign right. Most of those levels' shifts are largely the band's own. No other host was checked, and so no oxide or nitride.", "definitions": "Strain and stress are positive in tension. The conventional cell's a lies along x and its b in the plane of x and y, and tensors are listed as xx, yy, zz, yz, xz and xy. The elastic dipole is minus the formation energy's slope in the strain, with the atoms' chemical potentials fixed. The relaxation volume is that energy's slope in the pressure, where 1 Å³ is 6.24 meV/GPa. It's the crystal's change of volume at a fixed number of sites. An atom's listed neighbours are only its nearest, and may leave out bonds that are over about a tenth longer. A charged defect's values depend on where its electrons go, and have the Fermi level tied to the valence band's top unless they name the conduction band. Where a strain splits either edge, dipoles and slopes take its mean, while the series takes the highest valence state and the lowest conduction one. Under biaxial strain the crystal is a film on the named plane with a free face, and under uniaxial stress a bar along the named direction with free sides, both by linear elasticity. The values hold only for the printed form and its copies under the host's symmetry. Any form on an unlike site or along an unlike bond wasn't strained, though it can lie close in energy and have slopes of the other sign.", "notes": ["By the search it can also take the charge -2, at which it wasn't strained.", "All the methods share a supercell and k-point that needn't have the host's symmetry. Where an unpaired electron has nearly equal orbitals to choose from, that can pick one or turn the dipole."], "host_crystal": {"space_group": "C2/m", "a_b_c_Å": {"HSE06": [12.279, 3.042, 5.808], "DD-r²SCAN": [12.163, 3.017, 5.77], "r²SCAN": [12.256, 3.04, 5.809]}, "β_in_HSE06_degrees": 103.8, "volume_per_atom_Å3": {"HSE06": 10.53, "DD-r²SCAN": 10.28, "r²SCAN": 10.51}, "bulk_modulus_GPa": {"HSE06": 181, "DD-r²SCAN": 197, "r²SCAN": 181}, "elastic_constants_in_HSE06_GPa": {"C11": 246, "C12": 127, "C13": 135, "C15": -19, "C22": 357, "C23": 81, "C25": 14, "C33": 358, "C35": 8, "C44": 52, "C46": 18, "C55": 76, "C66": 99}, "band_gap_eV": {"HSE06": 4.19, "DD-r²SCAN": 5.74, "r²SCAN": 3.02}, "gap_under_pressure_meV_per_GPa": {"HSE06": 46.3, "DD-r²SCAN": 44.7, "r²SCAN": 45.0, "G₀W₀": 53.8}, "dipole_to_add_per_unit_charge_for_the_conduction_band_in_HSE06_eV": [8.4, 7.8, 9.0, 0.0, -0.6, 0.0]}, "states": [{"charge": 1, "net_spin_μB": 3, "structure_in_HSE06": {"point_group_within_0.04_Å": "1", "in_words": "One Be has 3 O at 1.56 to 1.60 Å, and lies 0.54 Å from a site of Ga, which in the perfect crystal has 4 neighbours at a mean 1.84 Å. One Fe has 6 O at 1.66 to 2.03 Å, and lies on a site of Ga, which in the perfect crystal has 6 neighbours at a mean 2.00 Å. The largest moments, in μB, are 2.52 on Fe and 0.40 on O.", "nearest_atoms_Å": ["Be 0.13 -0.75 1.74", "Fe -0.14 0.75 -1.74", "O 0.90 -2.09 1.52", "O 0.93 0.59 1.55", "O -1.25 -0.74 2.53", "O -0.41 -0.52 -0.70", "O -0.41 2.14 -0.62", "O 1.71 0.77 -1.44", "O -1.95 0.79 -2.34", "O 0.04 -0.65 -3.12", "O 0.04 2.24 -3.11"]}, "Bader_charges_and_volumes_in_HSE06": "Be +1.75 e and 1.6 Å³; Fe +2.00 e and 6.4 Å³; the perfect host's Ga +2.01 e and 7.7 Å³; the perfect host's O -1.34 e and 12.4 Å³", "elastic_dipole_eV": {"HSE06": [-11.5, -14.4, -1.8, -1.0, 0.6, -0.2], "DD-r²SCAN": [-11.8, -14.6, -2.3, -1.1, 0.8, -0.3], "r²SCAN": [-11.6, -14.2, -2.9, -0.9, 0.5, -0.2]}, "relaxation_volume_Å3": {"HSE06": -8.6, "DD-r²SCAN": -8.1, "r²SCAN": -8.9}, "relaxation_volume_with_the_Fermi_level_at_the_conduction_band_Å3": {"HSE06": -1.2, "DD-r²SCAN": -1.0, "r²SCAN": -1.7}, "slopes_of_the_formation_energy": {"meV_per_%_of_biaxial_strain": {"(0 0 1)": {"HSE06": 248, "DD-r²SCAN": 249, "r²SCAN": 239}}, "meV_per_%_of_strain_under_uniaxial_stress": {"[1 0 0]": {"HSE06": 65, "DD-r²SCAN": 66, "r²SCAN": 63}}}}, {"charge": 0, "net_spin_μB": 4, "structure_in_HSE06": {"point_group_within_0.04_Å": "1", "in_words": "One Be has 3 O at 1.57 to 1.61 Å, and lies 0.48 Å from a site of Ga, which in the perfect crystal has 4 neighbours at a mean 1.84 Å. One Fe has 1 O at 1.70 Å and 5 O at 1.94 to 2.09 Å, and lies on a site of Ga, which in the perfect crystal has 6 neighbours at a mean 2.00 Å. The largest moments, in μB, are 3.47 on Fe, 0.12 on O and 0.10 on O.", "nearest_atoms_Å": ["Be 0.13 -0.73 1.70", "Fe -0.13 0.73 -1.70", "O 0.93 0.61 1.58", "O 0.91 -2.09 1.54", "O -1.26 -0.75 2.53", "O -0.42 -0.58 -0.67", "O 1.78 0.76 -1.39", "O -0.46 2.25 -0.53", "O 0.03 2.22 -3.06", "O -2.04 0.76 -2.39", "O 0.03 -0.77 -3.15"]}, "Bader_charges_and_volumes_in_HSE06": "Be +1.76 e and 1.6 Å³; Fe +2.00 e and 6.9 Å³", "elastic_dipole_eV": {"HSE06": [-7.1, -12.9, -0.9, 1.7, 1.0, 0.1], "DD-r²SCAN": [-6.9, -11.3, -1.1, 1.1, 1.5, -0.2], "r²SCAN": [-7.0, -12.4, -2.2, 1.8, 0.9, 0.1]}, "relaxation_volume_Å3": {"HSE06": -6.2, "DD-r²SCAN": -5.3, "r²SCAN": -6.4}, "slopes_of_the_formation_energy": {"meV_per_%_of_biaxial_strain": {"(0 0 1)": {"HSE06": 193, "DD-r²SCAN": 173, "r²SCAN": 179}}, "meV_per_%_of_strain_under_uniaxial_stress": {"[1 0 0]": {"HSE06": 26, "DD-r²SCAN": 27, "r²SCAN": 24}}}}, {"charge": -1, "net_spin_μB": 5, "structure_in_HSE06": {"point_group_within_0.04_Å": "1", "in_words": "One Be has 4 O at 1.64 to 1.82 Å, and lies on a site of Ga, which in the perfect crystal has 4 neighbours at a mean 1.84 Å. One Fe has 6 O at 1.91 to 2.26 Å, and lies 0.16 Å from a site of Ga, which in the perfect crystal has 6 neighbours at a mean 2.00 Å. The largest moments, in μB, are 4.22 on Fe, 0.20 on O, 0.14 on O and 0.11 on O.", "nearest_atoms_Å": ["Be 0.10 -0.73 1.40", "Fe -0.11 0.73 -1.40", "O 0.97 -2.10 1.67", "O 0.96 0.65 1.66", "O -0.37 -0.75 -0.22", "O -1.25 -0.73 2.62", "O -0.43 2.33 -0.36", "O 1.85 0.79 -1.22", "O -2.01 0.79 -2.23", "O 0.06 -0.75 -2.93", "O 0.06 2.36 -2.96"]}, "Bader_charges_and_volumes_in_HSE06": "Be +1.76 e and 1.5 Å³; Fe +1.95 e and 7.7 Å³", "elastic_dipole_eV": {"HSE06": [-4.9, -7.7, -6.9, 0.0, 0.3, 0.0], "DD-r²SCAN": [-4.9, -7.7, -7.2, 0.1, 0.3, 0.0], "r²SCAN": [-4.5, -7.2, -6.9, -0.1, 0.5, 0.0]}, "relaxation_volume_Å3": {"HSE06": -5.5, "DD-r²SCAN": -5.1, "r²SCAN": -5.2}, "relaxation_volume_with_the_Fermi_level_at_the_conduction_band_Å3": {"HSE06": -12.9, "DD-r²SCAN": -12.3, "r²SCAN": -12.5}, "slopes_of_the_formation_energy": {"meV_per_%_of_biaxial_strain": {"(0 0 1)": {"HSE06": 84, "DD-r²SCAN": 81, "r²SCAN": 73}}, "meV_per_%_of_strain_under_uniaxial_stress": {"[1 0 0]": {"HSE06": 3, "DD-r²SCAN": 3, "r²SCAN": 0}}}}], "levels": [{"transition": "(+1/0)", "above_the_valence_band_eV": {"HSE06": 0.83, "DD-r²SCAN": 1.09, "r²SCAN": 0.71}, "growth_of_its_distance_from_the_valence_band_meV_per_GPa": {"HSE06": 15, "DD-r²SCAN": 18, "r²SCAN": 15}, "growth_of_its_distance_from_the_conduction_band_meV_per_GPa": {"HSE06": 32, "DD-r²SCAN": 27, "r²SCAN": 30}}, {"transition": "(0/-1)", "above_the_valence_band_eV": {"HSE06": 1.3, "DD-r²SCAN": 1.67, "r²SCAN": 1.07}, "growth_of_its_distance_from_the_valence_band_meV_per_GPa": {"HSE06": 4, "DD-r²SCAN": 1, "r²SCAN": 7}, "growth_of_its_distance_from_the_conduction_band_meV_per_GPa": {"HSE06": 42, "DD-r²SCAN": 43, "r²SCAN": 38}}], "agreement_of_the_methods": "Each of the defect's volumes and slopes has 3 methods. Of the 14 that aren't close to zero, they agree on every sign, and their range is a median 13% of the largest size. They agree on the order of the charges' volumes. With r²SCAN in a supercell of 340 sites with its own shape and k-point, the relaxation volume of the charge +1 is -8.9 Å³ against -8.9, which differs by 0% of the host's volume per atom. Its dipole's components change by up to 0.1 eV and its principal values by 0.0, of at most 14.3. With r²SCAN in a supercell of 340 sites with its own shape and k-point, the relaxation volume of the charge 0 is -6.4 Å³ against -6.4, which differs by 0% of the host's volume per atom. Its dipole's components change by up to 0.1 eV and its principal values by 0.1, of at most 12.7. With r²SCAN in a supercell of 340 sites with its own shape and k-point, the relaxation volume of the charge -1 is -5.3 Å³ against -5.2, which differs by 0% of the host's volume per atom. Its dipole's components change by up to 0.0 eV and its principal values by 0.1, of at most 7.2.", "series_in_HSE06": {"hydrostatic_pressure": {"volume_change_%": [-1.5, 0.0, 1.5], "pressure_GPa": [2.8, 0.0, -2.63], "band_gap_eV": [4.316, 4.19, 4.065], "charge_+1": {"change_in_formation_energy_meV": [-150, 0, 138], "the_same_at_the_conduction_band_meV": [-24, 0, 13], "mean_distance_from_Be_to_its_3_nearest_O_Å": [1.572, 1.578, 1.584], "mean_distance_from_Fe_to_its_2_nearest_O_Å": [1.735, 1.737, 1.738]}, "charge_0": {"change_in_formation_energy_meV": [-111, 0, 100], "mean_distance_from_Be_to_its_3_nearest_O_Å": [1.582, 1.587, 1.592], "mean_distance_from_Fe_to_its_1_nearest_O_Å": [1.7, 1.698, 1.696]}, "charge_-1": {"change_in_formation_energy_meV": [-97, 0, 90], "mean_distance_from_Be_to_its_4_nearest_O_Å": [1.689, 1.7, 1.712], "mean_distance_from_Fe_to_its_5_nearest_O_Å": [1.998, 2.006, 2.014]}, "(+1/0)_above_the_valence_band_eV": [0.872, 0.833, 0.795], "(0/-1)_above_the_valence_band_eV": [1.318, 1.303, 1.293]}, "biaxial_strain_on_(0 0 1)": {"strain_%": [-2.0, -1.0, 0.0, 1.0, 2.0], "stress_GPa": [-7.17, -3.62, 0.0, 3.62, 7.17], "volume_change_per_unit_strain": 1.39, "band_gap_eV": [4.386, 4.293, 4.19, 4.038, 3.861], "rise_of_the_valence_top_beyond_its_mean_slope_meV": [-2, -1, 0, 41, 98], "charge_+1": {"change_in_formation_energy_meV": [-507, -251, 0, 282, 568], "the_same_at_the_conduction_band_meV": [-311, -148, 0, 130, 239], "mean_distance_from_Be_to_its_3_nearest_O_Å": [1.555, 1.566, 1.578, 1.59, 1.603], "mean_distance_from_Fe_to_its_2_nearest_O_Å": [1.735, 1.736, 1.737, 1.737, 1.737]}, "charge_0": {"change_in_formation_energy_meV": [-396, -196, 0, 189, 367], "mean_distance_from_Be_to_its_3_nearest_O_Å": [1.561, 1.573, 1.587, 1.601, 1.617], "mean_distance_from_Fe_to_its_1_nearest_O_Å": [1.692, 1.694, 1.698, 1.702, 1.709]}, "charge_-1": {"change_in_formation_energy_meV": [-171, -85, 0, 39, 53], "mean_distance_from_Be_to_its_4_nearest_O_Å": [1.684, 1.692, 1.7, 1.709, 1.719], "mean_distance_from_Fe_to_its_5_nearest_O_Å": [1.991, 1.998, 2.006, 2.014, 2.022]}, "(+1/0)_above_the_valence_band_eV": [0.945, 0.888, 0.833, 0.74, 0.632], "(0/-1)_above_the_valence_band_eV": [1.528, 1.415, 1.303, 1.153, 0.989]}, "uniaxial_stress_along_[1 0 0]": {"strain_%": [-1.0, 0.0, 1.0], "stress_GPa": [-1.6, 0.0, 1.59], "volume_change_per_unit_strain": 0.39, "band_gap_eV": [4.221, 4.19, 4.157], "charge_+1": {"change_in_formation_energy_meV": [-66, 0, 66], "the_same_at_the_conduction_band_meV": [-35, 0, 33], "mean_distance_from_Be_to_its_3_nearest_O_Å": [1.575, 1.578, 1.581], "mean_distance_from_Fe_to_its_2_nearest_O_Å": [1.737, 1.737, 1.736]}, "charge_0": {"change_in_formation_energy_meV": [-30, 0, 23], "mean_distance_from_Be_to_its_3_nearest_O_Å": [1.583, 1.587, 1.59], "mean_distance_from_Fe_to_its_1_nearest_O_Å": [1.697, 1.698, 1.7]}, "charge_-1": {"change_in_formation_energy_meV": [-2, 0, -1], "mean_distance_from_Be_to_its_4_nearest_O_Å": [1.698, 1.7, 1.703], "mean_distance_from_Fe_to_its_5_nearest_O_Å": [2.003, 2.006, 2.009]}, "(+1/0)_above_the_valence_band_eV": [0.869, 0.833, 0.79], "(0/-1)_above_the_valence_band_eV": [1.331, 1.303, 1.28]}}, "run_times": ["HSE06 relaxation and search for lower states of the perfect supercell, in the DFT code (170 atoms): 29 s on one H200.", "HSE06 relaxation and search for lower states, in the DFT code, 3 runs (170 atoms): 38 to 46 s each on one H100.", "HSE06 relaxations and searches for lower states under strain of the perfect supercell, in the DFT code, 2 runs (170 atoms): 53 to 57 s each on one H200.", "HSE06 relaxations and searches for lower states under strain of the perfect supercell, in the DFT code (170 atoms): 91 s on one H100.", "HSE06 relaxations and searches for lower states under strain, in the DFT code, 3 runs (170 atoms): 199 to 312 s each on one H100.", "DD-r²SCAN relaxation and search for lower states of the perfect supercell, in the DFT code (170 atoms): 42 s on one H200.", "DD-r²SCAN relaxation and search for lower states, in the DFT code, 3 runs (170 atoms): 47 to 93 s each on one H100.", "r²SCAN relaxation and search for lower states of the perfect supercell, in the DFT code (170 atoms): 139 s on 8 vCPUs (AMD EPYC).", "r²SCAN relaxation and search for lower states, in the DFT code, 3 runs (170 atoms): 305 to 486 s each on 8 vCPUs (AMD EPYC 9755).", "r²SCAN relaxation and search for lower states of the perfect supercell, in the DFT code (340 atoms): 209 s on 32 vCPUs (Intel Xeon).", "r²SCAN relaxation and search for lower states, in the DFT code, 3 runs (340 atoms): 594 to 668 s each on 32 vCPUs (AMD EPYC 9755)."]}